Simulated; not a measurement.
{"material": "R3m CsGeI₃(11-20) on R-3m RbSmS₂(10-14)", "family": "junctions of semiconductors and insulators", "design": {"substrate": "RbSmS2", "film": "CsGeI3", "fit": 1}, "method": "One abrupt interface between two stoichiometric slabs in vacuum, at 0 K, with the film strained to the substrate. Indices are on the axes of each space group's standard setting. Each crystal was relaxed beforehand in r²SCAN+rVV10 in VASP. The learned potential PET-MAD ranked its faces and endings, and with D3 chose the arrangement, and but for magnetic metals and some other magnets set the film's thinning and inner displacements and each slab's far face, which DFT holds as they are. r²SCAN+rVV10 in our DFT code (PAW, 480 eV, dipole correction) relaxed up to 6 Å on each side of the interface, and the same atoms of each slab alone, for up to three pairs of endings. The values are those of the pair with the highest work of separation less the cost of its two cuts, which is the potential's less what the bare slabs gain in DFT. Band edges are those of the unstrained bulk crystals in HSE06, plus any spin–orbit shift from r²SCAN in VASP, lined up by the atoms' potentials in each slab's middle, and followed to the interface along any field there.", "check_against_measurements": {"summary": "The valence offsets were compared with published measurements on 103 pairs, whatever face was measured, and the conduction offsets on 40, many of them derived from measured gaps. They were 0.91 and 0.93 eV off (root mean square). Half of the valence offsets were within 0.38 eV, but 19 missed by over 1 eV, and the worst by 3.9 eV. Sorted afterwards, those with a face that is said to be made neutral by a partly filled plane, or with a warning of a field, did no better than predicting no change, and those with a gap of over 6 eV were about 1.2 eV off. The work and the dipole are unchecked. About a fifth of the library was added after this comparison: most of its magnets, ordered alloys and semimetals, every crystal of over 24 atoms, and those with Pr, Nd or a noble gas.", "properties": {"valence offset": {"bar": "missed, with a mean error in a change of 0.92 eV, against a bar of 0.35 and 1.76 for predicting no change", "least_change_taken_as_resolved": "0.95 eV"}, "conduction offset": {"bar": "missed, with a mean error in a change of 0.70 eV, against a bar of 0.35 and 1.42 for predicting no change", "least_change_taken_as_resolved": "0.95 eV"}}}, "known_limit": "Where our DFT code holds a lanthanide's 4f shell in the core, it uses pslibrary's PAW files with an added f projector. That projector was set by agreement with VASP, so a repeat in VASP isn't wholly independent.", "warnings": ["The 4f electrons of Sm are held in the core, as for a trivalent atom, by pslibrary's PAW files with an added f projector that was set by agreement with VASP.", "Nothing tests how far the two crystals would react in time, or whether this interface could be grown. Other faces, endings or oxygen contents can give very different values."], "caution": "Some of these results are doubtful; see the notes after them.", "substrate": {"formula": "RbSmS2", "space_group": "R-3m", "lattice_lengths_A": [4.138, 4.138, 22.897], "face": "(10-14)", "cells_in_the_ending": 1, "outer_planes_before_relaxing": "RbSmS, S at 0.4 Å", "on_the_relaxed_bare_face": "each element's outermost atom lies at a depth of 0.0 Å for Rb, 0.0 Å for S and 0.4 Å for Sm", "hse06_gap_eV": 3.09, "r2scan_rvv10_gap_without_spin_orbit_coupling_eV": 2.55, "spin_orbit_coupling_included": true, "bare_ionisation_energy_eV": 5.2, "bare_electron_affinity_eV": 2.11}, "film": {"formula": "CsGeI3", "space_group": "R3m", "lattice_lengths_A": [8.339, 8.339, 10.515], "face": "(11-20)", "cells_in_the_ending": 1, "outer_planes_before_relaxing": "I, CsGeI at 2.1 Å (the cut goes through a plane of I₂, and leaves it partly filled, with I)", "on_the_relaxed_bare_face": "each element's outermost atom lies at a depth of 0.0 Å for I, 1.6 Å for Ge and 2.1 Å for Cs", "note": "The lattice lengths are the unstrained crystal's, and the bare levels the strained film's.", "hse06_gap_eV": 1.07, "r2scan_rvv10_gap_without_spin_orbit_coupling_eV": 0.84, "spin_orbit_coupling_included": true, "bare_ionisation_energy_eV": 5.18, "bare_electron_affinity_eV": 4.11}, "fit": "3 cells of CsGeI₃(11-20) on 4 of RbSmS₂(10-14), with [1-102] along [1-210], in 149.1 Å² and 186 atoms; the film is strained by +1.3% and −3.1% in the plane and +0.9% along its normal", "values": {"valence_offset_eV": 0.19, "conduction_offset_eV": -1.83, "work_of_separation_J_per_m2": 0.17, "shortest_distance_across_A": 3.32, "interface_dipole_eV": 0.17, "alignment": "straddling (type I), with the lower conduction edge in CsGeI₃ and the higher valence edge in CsGeI₃"}, "standard_errors": {}, "definitions": {"valence_offset_eV": "The film's valence edge less the substrate's.", "conduction_offset_eV": "The film's conduction edge less the substrate's.", "work_of_separation_J_per_m2": "The energy to part the interface into two relaxed slabs, with the film still strained.", "shortest_distance_across_A": "The shortest distance between an atom of the substrate and one of the film.", "interface_dipole_eV": "How far joining raises the film's levels against the substrate's, from where a common vacuum level puts them."}, "search": ["the learned potential PET-MAD, with D3's dispersion, relaxed 32 placings, and has a work of separation of 0.21 J/m² for this one", "RbSmS₂ ends, before relaxing and in one cell of its face, in RbSmS, S at 0.4 Å", "CsGeI₃ ends, before relaxing and in one cell of its face, in I, CsGeI at 2.1 Å (the cut goes through a plane of I₂, and leaves it partly filled, with I)", "the potential has no spin, and was given Y in place of Sm"], "other_endings": [], "bonding": "shortest distance across 3.32 Å (I–Sm, the film's atom first); contacts within 1.17 times their covalent radii and 0.7 Å of both atoms' shortest: I–Sm 1.3 per nm² at 3.32–3.61 Å, I–Rb 2.0 per nm² at 3.44–4.07 Å", "structure": {"cell_A": [[8.277, 0.0, 0.0], [0.0, 18.01, 0.0], [0.0, 0.0, 56.0]], "symbols": "S Rb Sm S S Rb Sm S S Rb Sm S S Rb Sm S S Rb Sm S S Rb Sm S S Rb Sm S S Rb Sm S S Rb Sm S S Rb Sm S S Rb Sm S S Rb Sm S S Rb Sm S S Rb Sm S S Rb Sm S S Rb Sm S S Rb Sm S S Rb Sm S S Rb Sm S S Rb Sm S S Rb Sm S S Rb Sm S S Rb Sm S S Rb Sm S I Cs Ge I I I Cs Ge I I I Cs Ge I I I Cs Ge I I I Cs Ge I I I Cs Ge I I I Cs Ge I I I Cs Ge I I I Cs Ge I I I Cs Ge I I I Cs Ge I I I Cs Ge I I I Cs Ge I I I Cs Ge I I I Cs Ge I I I Cs Ge I I I Cs Ge I I I Cs Ge I I", "substrate_atoms": 96, "positions_from_the_learned_potential_A": [[0.0, 2.27, 6.64], [2.07, 8.54, 6.62], [2.07, 3.98, 7.06], [4.14, 5.89, 7.06], [2.07, 4.09, 9.69], [0.0, 1.41, 9.8], [8.28, 5.98, 9.81], [2.07, 7.82, 10.03], [0.0, 5.89, 12.58], [2.07, 3.3, 12.79], [2.07, 7.8, 12.79], [4.14, 0.71, 13.0], [2.07, 7.79, 15.61], [0.0, 5.2, 15.83], [0.0, 0.7, 15.83], [2.07, 2.61, 16.04], [0.01, 0.68, 18.56], [2.07, 7.07, 18.86], [2.07, 2.52, 18.81], [4.14, 4.4, 18.99], [2.03, 2.57, 21.52], [0.04, 17.95, 22.13], [0.02, 4.48, 21.56], [2.07, 6.17, 21.99], [0.0, 11.27, 6.64], [2.07, 17.54, 6.62], [2.07, 12.98, 7.06], [4.14, 14.89, 7.06], [2.07, 13.09, 9.69], [0.0, 10.41, 9.8], [8.28, 14.99, 9.81], [2.07, 16.82, 10.03], [0.0, 14.9, 12.58], [2.07, 12.3, 12.79], [2.07, 16.81, 12.79], [4.14, 9.71, 13.0], [2.07, 16.8, 15.61], [0.0, 14.21, 15.83], [0.0, 9.7, 15.83], [2.07, 11.61, 16.04], [0.0, 9.68, 18.59], [2.07, 16.09, 18.82], [2.07, 11.54, 18.82], [4.14, 13.41, 18.95], [2.06, 11.62, 21.55], [8.26, 8.96, 22.27], [8.27, 13.52, 21.54], [2.03, 15.23, 21.92], [4.14, 2.27, 6.64], [6.21, 8.54, 6.62], [6.21, 3.98, 7.06], [0.0, 5.89, 7.06], [6.21, 4.09, 9.69], [4.14, 1.41, 9.8], [4.14, 5.98, 9.81], [6.21, 7.82, 10.03], [4.14, 5.89, 12.58], [6.21, 3.3, 12.79], [6.21, 7.8, 12.79], [8.28, 0.71, 13.0], [6.21, 7.79, 15.61], [4.14, 5.2, 15.83], [4.14, 0.7, 15.83], [6.21, 2.61, 16.04], [4.14, 0.67, 18.57], [6.23, 7.06, 18.87], [6.21, 2.51, 18.81], [0.0, 4.42, 18.92], [6.26, 2.55, 21.51], [4.09, 17.95, 22.11], [4.14, 4.43, 21.67], [6.22, 6.15, 22.04], [4.14, 11.27, 6.64], [6.21, 17.54, 6.62], [6.21, 12.98, 7.06], [0.0, 14.89, 7.06], [6.21, 13.09, 9.69], [4.14, 10.41, 9.8], [4.14, 14.99, 9.81], [6.21, 16.82, 10.03], [4.14, 14.9, 12.58], [6.21, 12.3, 12.79], [6.21, 16.81, 12.79], [8.28, 9.71, 13.0], [6.21, 16.8, 15.61], [4.14, 14.21, 15.83], [4.14, 9.7, 15.83], [6.21, 11.61, 16.04], [4.14, 9.68, 18.56], [6.21, 16.1, 18.81], [6.2, 11.53, 18.82], [8.27, 13.41, 18.91], [6.21, 11.61, 21.56], [4.09, 8.96, 21.8], [4.13, 13.52, 21.63], [6.25, 15.26, 21.9], [0.16, 2.25, 49.38], [1.53, 17.32, 47.22], [6.24, 2.22, 47.79], [5.73, 17.48, 47.71], [7.59, 2.39, 45.4], [3.55, 2.35, 45.47], [5.68, 17.41, 43.34], [1.75, 2.18, 43.35], [1.48, 17.44, 43.34], [3.58, 2.44, 41.28], [7.73, 2.44, 41.2], [1.54, 17.41, 39.13], [5.88, 2.18, 39.15], [5.62, 17.44, 39.13], [7.72, 2.44, 37.07], [3.59, 2.44, 36.99], [5.68, 17.41, 34.93], [1.75, 2.18, 34.94], [1.48, 17.44, 34.92], [3.58, 2.44, 32.86], [7.73, 2.44, 32.78], [1.54, 17.41, 30.72], [5.88, 2.18, 30.73], [5.62, 17.44, 30.72], [7.73, 2.25, 28.57], [3.45, 2.23, 28.5], [5.7, 17.34, 26.87], [2.12, 2.36, 26.11], [1.76, 17.62, 25.61], [4.44, 2.67, 24.64], [0.16, 14.26, 49.38], [1.53, 11.32, 47.22], [6.24, 14.22, 47.79], [5.73, 11.48, 47.71], [7.59, 14.4, 45.4], [3.55, 14.36, 45.47], [5.68, 11.41, 43.34], [1.75, 14.19, 43.35], [1.48, 11.44, 43.34], [3.58, 14.44, 41.28], [7.73, 14.45, 41.2], [1.54, 11.41, 39.13], [5.88, 14.19, 39.15], [5.62, 11.44, 39.13], [7.72, 14.44, 37.07], [3.59, 14.45, 36.99], [5.68, 11.41, 34.93], [1.75, 14.19, 34.94], [1.48, 11.44, 34.92], [3.58, 14.44, 32.86], [7.73, 14.45, 32.78], [1.54, 11.41, 30.72], [5.88, 14.19, 30.73], [5.62, 11.44, 30.72], [7.65, 14.39, 28.53], [3.34, 14.46, 28.55], [5.79, 11.33, 26.95], [2.07, 14.19, 26.12], [1.53, 11.47, 26.16], [4.48, 14.11, 24.82], [0.16, 8.26, 49.38], [1.53, 5.32, 47.22], [6.24, 8.22, 47.79], [5.73, 5.48, 47.71], [7.59, 8.39, 45.4], [3.55, 8.35, 45.47], [5.68, 5.41, 43.34], [1.75, 8.18, 43.35], [1.48, 5.43, 43.34], [3.58, 8.44, 41.28], [7.73, 8.44, 41.2], [1.54, 5.41, 39.13], [5.88, 8.18, 39.15], [5.62, 5.43, 39.13], [7.72, 8.44, 37.07], [3.59, 8.44, 36.99], [5.68, 5.41, 34.93], [1.75, 8.18, 34.94], [1.48, 5.43, 34.92], [3.58, 8.44, 32.86], [7.73, 8.44, 32.78], [1.54, 5.41, 30.72], [5.88, 8.18, 30.73], [5.62, 5.43, 30.72], [7.66, 8.36, 28.54], [3.33, 8.51, 28.82], [5.96, 5.27, 26.9], [2.14, 8.22, 26.41], [1.72, 5.48, 26.51], [4.57, 8.24, 25.12]], "relaxed_positions_A": [[0.0, 2.27, 6.64], [2.07, 8.54, 6.62], [2.07, 3.98, 7.06], [4.14, 5.89, 7.06], [2.07, 4.09, 9.69], [0.0, 1.41, 9.8], [8.28, 5.98, 9.81], [2.07, 7.82, 10.03], [0.0, 5.89, 12.58], [2.07, 3.3, 12.79], [2.07, 7.8, 12.79], [4.14, 0.71, 13.0], [2.07, 7.79, 15.61], [0.0, 5.2, 15.83], [0.0, 0.7, 15.83], [2.07, 2.61, 16.04], [0.01, 0.66, 18.66], [2.07, 7.1, 18.86], [2.07, 2.54, 18.87], [4.14, 4.48, 19.05], [2.03, 2.61, 21.67], [0.03, 18.02, 22.13], [0.02, 4.57, 21.67], [2.08, 6.34, 22.1], [0.0, 11.27, 6.64], [2.07, 17.54, 6.62], [2.07, 12.98, 7.06], [4.14, 14.89, 7.06], [2.07, 13.09, 9.69], [0.0, 10.41, 9.8], [8.28, 14.99, 9.81], [2.07, 16.82, 10.03], [0.0, 14.9, 12.58], [2.07, 12.3, 12.79], [2.07, 16.81, 12.79], [4.14, 9.71, 13.0], [2.07, 16.8, 15.61], [0.0, 14.21, 15.83], [0.0, 9.7, 15.83], [2.07, 11.61, 16.04], [-0.0, 9.66, 18.68], [2.07, 16.11, 18.86], [2.07, 11.55, 18.87], [4.14, 13.49, 18.99], [2.06, 11.65, 21.67], [8.28, 9.03, 22.2], [8.27, 13.58, 21.66], [2.04, 15.36, 22.08], [4.14, 2.27, 6.64], [6.21, 8.54, 6.62], [6.21, 3.98, 7.06], [0.0, 5.89, 7.06], [6.21, 4.09, 9.69], [4.14, 1.41, 9.8], [4.14, 5.98, 9.81], [6.21, 7.82, 10.03], [4.14, 5.89, 12.58], [6.21, 3.3, 12.79], [6.21, 7.8, 12.79], [8.28, 0.71, 13.0], [6.21, 7.79, 15.61], [4.14, 5.2, 15.83], [4.14, 0.7, 15.83], [6.21, 2.61, 16.04], [4.14, 0.66, 18.67], [6.21, 7.1, 18.9], [6.21, 2.53, 18.87], [-0.0, 4.5, 18.99], [6.26, 2.6, 21.65], [4.09, 18.01, 22.07], [4.13, 4.53, 21.77], [6.22, 6.31, 22.19], [4.14, 11.27, 6.64], [6.21, 17.54, 6.62], [6.21, 12.98, 7.06], [0.0, 14.89, 7.06], [6.21, 13.09, 9.69], [4.14, 10.41, 9.8], [4.14, 14.99, 9.81], [6.21, 16.82, 10.03], [4.14, 14.9, 12.58], [6.21, 12.3, 12.79], [6.21, 16.81, 12.79], [8.28, 9.71, 13.0], [6.21, 16.8, 15.61], [4.14, 14.21, 15.83], [4.14, 9.7, 15.83], [6.21, 11.61, 16.04], [4.14, 9.67, 18.64], [6.21, 16.12, 18.84], [6.21, 11.55, 18.87], [8.27, 13.49, 18.98], [6.21, 11.64, 21.7], [4.1, 9.02, 21.83], [4.13, 13.59, 21.71], [6.24, 15.4, 22.02], [0.12, 2.29, 49.35], [1.5, 17.36, 47.2], [6.2, 2.25, 47.77], [5.69, 17.52, 47.69], [7.55, 2.43, 45.38], [3.51, 2.39, 45.45], [5.64, 17.45, 43.32], [1.71, 2.22, 43.33], [1.45, 17.48, 43.32], [3.54, 2.47, 41.26], [7.69, 2.48, 41.18], [1.5, 17.45, 39.11], [5.85, 2.22, 39.12], [5.59, 17.48, 39.11], [7.68, 2.47, 37.05], [3.55, 2.48, 36.97], [5.64, 17.45, 34.9], [1.71, 2.22, 34.92], [1.45, 17.48, 34.9], [3.54, 2.47, 32.84], [7.69, 2.48, 32.76], [1.5, 17.45, 30.7], [5.85, 2.22, 30.71], [5.59, 17.48, 30.69], [7.7, 2.28, 28.62], [3.41, 2.28, 28.6], [5.71, 17.38, 26.8], [2.15, 2.34, 26.16], [1.74, 17.62, 25.81], [4.47, 2.54, 24.75], [0.12, 14.3, 49.35], [1.5, 11.36, 47.2], [6.2, 14.26, 47.77], [5.69, 11.52, 47.69], [7.55, 14.43, 45.38], [3.51, 14.39, 45.45], [5.64, 11.45, 43.32], [1.71, 14.22, 43.33], [1.45, 11.47, 43.32], [3.54, 14.48, 41.26], [7.69, 14.48, 41.18], [1.5, 11.45, 39.11], [5.85, 14.22, 39.12], [5.59, 11.47, 39.11], [7.68, 14.48, 37.05], [3.55, 14.48, 36.97], [5.64, 11.45, 34.9], [1.71, 14.22, 34.92], [1.45, 11.47, 34.9], [3.54, 14.48, 32.84], [7.69, 14.48, 32.76], [1.5, 11.45, 30.7], [5.85, 14.22, 30.71], [5.59, 11.47, 30.69], [7.62, 14.41, 28.58], [3.31, 14.52, 28.66], [5.77, 11.33, 26.9], [2.11, 14.25, 26.17], [1.6, 11.53, 26.26], [4.51, 14.21, 24.95], [0.12, 8.29, 49.35], [1.5, 5.35, 47.2], [6.2, 8.26, 47.77], [5.69, 5.51, 47.69], [7.55, 8.43, 45.38], [3.51, 8.39, 45.45], [5.64, 5.45, 43.32], [1.71, 8.22, 43.33], [1.45, 5.47, 43.32], [3.54, 8.48, 41.26], [7.69, 8.48, 41.18], [1.5, 5.45, 39.11], [5.85, 8.22, 39.12], [5.59, 5.47, 39.11], [7.68, 8.48, 37.05], [3.55, 8.48, 36.97], [5.64, 5.45, 34.9], [1.71, 8.22, 34.92], [1.45, 5.47, 34.9], [3.54, 8.48, 32.84], [7.69, 8.48, 32.76], [1.5, 5.45, 30.7], [5.85, 8.22, 30.71], [5.59, 5.47, 30.69], [7.63, 8.38, 28.6], [3.31, 8.55, 28.84], [6.01, 5.28, 26.82], [2.16, 8.24, 26.39], [1.76, 5.51, 26.55], [4.55, 8.22, 25.14]], "largest_force_eV_per_A": 0.054}, "notes_on_the_results": {"warnings": ["CsGeI₃'s bare levels, and so the dipole, are those of its partly filled plane, and may be far from a real surface's. So may the line-up, where the crystals hardly bond.", "The joined cell has rearranged, moving an atom of I in CsGeI₃ by 1.3 Å, and another search could end elsewhere."]}, "run_times": ["structure search with the learned potential PET-MAD and D3 (186 atoms): 335 s on 16 vCPUs (AMD EPYC).", "r²SCAN+rVV10 potentials and edges of a bulk crystal in our DFT code, 2 runs (4 to 5 atoms): 11 to 18 s each on 16 vCPUs (AMD EPYC).", "HSE06 band edges of a bulk crystal in our DFT code (4 atoms): 29 s on 16 vCPUs (AMD EPYC).", "HSE06 band edges of a bulk crystal in our DFT code (5 atoms): 12 s on 16 vCPUs (AMD EPYC).", "r²SCAN+rVV10 relaxation of a slab in our DFT code, 3 runs (90 to 186 atoms): 169 to 1,397 s each on 16 vCPUs (AMD EPYC, Intel Xeon).", "r²SCAN+rVV10 single point of a slab in our DFT code (186 atoms): 487 s on 60 vCPUs (Intel Xeon).", "r²SCAN+rVV10 single point of a slab in our DFT code, 2 runs (90 to 96 atoms): 191 to 214 s each on 16 vCPUs (Intel Xeon)."]}